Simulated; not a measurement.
{"material": "Pm-3m NiAl(110) on P-3m1 La₂O₃(01-11)", "family": "metals on semiconductors and insulators", "design": {"substrate": "La2O3", "film": "NiAl", "fit": 1}, "method": "One abrupt interface between two stoichiometric slabs in vacuum, at 0 K, with the film strained to the substrate. Indices are on the axes of each space group's standard setting. Each crystal was relaxed beforehand in r²SCAN+rVV10 in VASP. The learned potential PET-MAD ranked its faces and endings, and with D3 chose the arrangement, and but for magnetic metals and some other magnets set the film's thinning and inner displacements and each slab's far face, which DFT holds as they are. r²SCAN+rVV10 in our DFT code (PAW, 480 eV, dipole correction) relaxed up to 6 Å on each side of the interface, and the same atoms of each slab alone, for up to three pairs of endings. The values are those of the pair with the highest work of separation less the cost of its two cuts, which is the potential's less what the bare slabs gain in DFT. Band edges are those of the unstrained bulk crystals in HSE06, plus any spin–orbit shift from r²SCAN in VASP, lined up by the atoms' potentials in each slab's middle, and followed to the interface along any field there.", "check_against_measurements": {"summary": "The barriers were compared with published measurements on 249 pairs, whatever face was measured and with a pair's two barriers related by its measured gap, and were 0.45 eV off for electrons and 0.53 for holes (root mean square), with the largest misses on wide gaps. Their differences between two substrates under one metal beat predicting none, though for electrons only narrowly without the gaps of over 5 eV, but those between two metals on one substrate didn't: they were 0.44 eV off against 0.38, though 70% of those measured at 0.2 eV or more had the right sign. The works were compared with those of 62 pairs, mostly from liquid drops on ceramics or glass and then raised by 28% (the median by which the solid metals' calculated surface energies exceed their liquids' measured surface tensions), and were 0.76 J/m² too high on average, most of all on nitrides, SiC and diamond, and their differences were worse than predicting none (1.04 against 0.54 J/m²). The dipole is unchecked. Where two metals' barriers were calculated to differ by 0.65 eV or more, the measured difference was typically a third of that, so a ranking of metals is the calculation's, and may not hold in real contacts. The 25 electron barriers that were calculated at 0.6 eV or less, with 1.5 eV or more for holes, were 0.5 eV too low on average. About a fifth of the library was added after this comparison: most of its magnets, ordered alloys and semimetals, every crystal of over 24 atoms, and those with Pr, Nd or a noble gas. Eleven electron barriers with those metals, seven of them Cr's, were then 0.77 eV off, or 0.43 without Cr on BN, which was 2.2 eV too low. Three more were stopped unfinished.", "properties": {"electron barrier": {"bar": "missed, with an error in a change of substrate of 0.63 eV, against a bar of 0.40 and 1.31 for predicting no change", "least_change_taken_as_resolved": "0.65 eV"}, "hole barrier": {"bar": "missed, with an error in a change of substrate of 0.80 eV, against a bar of 0.40 and 1.71 for predicting no change", "least_change_taken_as_resolved": "0.8 eV"}}, "failed": {"a barrier's change between two metals on one substrate": "an error of 0.44 eV, against a bar of 0.40 and 0.38 for predicting no change", "work of separation": "an error in a change of 1.04 J/m², against a bar of 0.45 and 0.54 for predicting no change"}}, "known_limit": "Against measurements of liquid metals on crystals with a gap, this method's works of separation did worse than predicting no change. They are those of ideal, clean faces, and can be many times the measured ones, above all on diamond, SiC and nitrides.", "warnings": ["Nothing tests how far the two crystals would react in time, or whether this interface could be grown. Other faces, endings or oxygen contents can give very different values."], "substrate": {"formula": "La2O3", "space_group": "P-3m1", "lattice_lengths_A": [3.924, 3.924, 6.077], "face": "(01-11)", "cells_in_the_ending": 1, "outer_planes_before_relaxing": "O, LaO at 0.8 Å, La at 1.2 Å, O at 1.9 Å", "on_the_relaxed_bare_face": "each element's outermost atom lies at a depth of 0.0 Å for O and 0.6 Å for La", "hse06_gap_eV": 5.27, "r2scan_rvv10_gap_without_spin_orbit_coupling_eV": 4.18, "spin_orbit_coupling_included": true, "bare_ionisation_energy_eV": 5.93, "bare_electron_affinity_eV": 0.65}, "film": {"formula": "NiAl", "space_group": "Pm-3m", "lattice_lengths_A": [2.857, 2.857, 2.857], "face": "(110)", "cells_in_the_ending": 1, "outer_planes_before_relaxing": "NiAl, NiAl at 2.0 Å", "on_the_relaxed_bare_face": "each element's outermost atom lies at a depth of 0.0 Å for Al and 0.3 Å for Ni", "note": "The lattice lengths are the unstrained crystal's, and the bare levels the strained film's.", "bare_work_function_eV": 4.88}, "fit": "5 cells of NiAl(110) on 2 of La₂O₃(01-11), with [1-10] along [2-1-10], in 54.6 Å² and 130 atoms; the film is strained by −2.5% and −2.9% in the plane and +1.5% along its normal", "values": {"electron_barrier_eV": 1.95, "hole_barrier_eV": 3.32, "work_of_separation_J_per_m2": 1.1, "shortest_distance_across_A": 1.85, "interface_dipole_eV": 2.27}, "standard_errors": {}, "definitions": {"electron_barrier_eV": "The substrate's conduction edge less the Fermi level.", "hole_barrier_eV": "The Fermi level less the substrate's valence edge.", "work_of_separation_J_per_m2": "The energy to part the interface into two relaxed slabs, with the film still strained.", "shortest_distance_across_A": "The shortest distance between an atom of the substrate and one of the film.", "interface_dipole_eV": "How far joining raises the film's levels against the substrate's, from where a common vacuum level puts them."}, "search": ["the learned potential PET-MAD, with D3's dispersion, relaxed 32 placings, and has a work of separation of 1.09 J/m² for this one", "La₂O₃ ends, before relaxing and in one cell of its face, in O, LaO at 0.8 Å, La at 1.2 Å, O at 1.9 Å", "NiAl ends, before relaxing and in one cell of its face, in NiAl, NiAl at 2.0 Å"], "other_endings": [], "bonding": "shortest distance across 1.85 Å (Al–O, the film's atom first); contacts within 1.17 times their covalent radii and 0.7 Å of both atoms' shortest: Al–O 3.7 per nm² at 1.85–1.88 Å, Ni–La 7.3 per nm² at 3.15–3.84 Å, Al–La 5.5 per nm² at 3.32–3.78 Å", "structure": {"cell_A": [[3.924, 0.0, 0.0], [0.0, 13.926, 0.0], [0.0, 0.0, 46.08]], "symbols": "O La O La O O La O La O O La O La O O La O La O O La O La O O La O La O O La O La O O La O La O O La O La O O La O La O O La O La O O La O La O O La O La O O La O La O Ni Al Ni Al Ni Al Ni Al Ni Al Ni Al Ni Al Ni Al Ni Al Ni Al Ni Al Ni Al Ni Al Ni Al Ni Al Ni Al Ni Al Ni Al Ni Al Ni Al Ni Al Ni Al Ni Al Ni Al Ni Al Ni Al Ni Al Ni Al Ni Al Ni Al", "substrate_atoms": 70, "positions_from_the_learned_potential_A": [[1.96, 5.97, 7.02], [3.92, 4.84, 7.6], [1.97, 2.83, 8.03], [3.92, 1.05, 8.16], [1.96, 13.87, 8.81], [0.0, 4.35, 9.87], [1.96, 3.18, 10.5], [3.92, 1.31, 10.71], [0.0, 6.43, 11.09], [1.96, 5.31, 11.73], [1.96, 2.65, 12.82], [0.0, 1.53, 13.49], [0.0, 6.63, 13.75], [1.96, 4.78, 14.01], [0.0, 3.65, 14.68], [3.92, 0.99, 15.79], [0.0, 6.83, 16.46], [1.96, 4.98, 16.72], [3.92, 3.12, 16.98], [1.96, 1.99, 17.65], [3.92, 6.3, 18.76], [1.96, 5.17, 19.42], [0.0, 3.32, 19.68], [1.96, 1.46, 19.95], [0.0, 0.34, 20.61], [1.87, 4.61, 21.73], [3.82, 3.51, 22.43], [1.73, 1.76, 22.88], [1.86, 6.76, 22.9], [3.84, 5.59, 23.58], [3.57, 3.05, 24.81], [1.58, 2.0, 25.42], [0.35, 13.75, 25.38], [3.44, 5.3, 25.87], [1.5, 4.21, 26.53], [3.92, 12.93, 7.02], [1.96, 11.8, 7.6], [0.0, 9.79, 8.03], [1.96, 8.01, 8.16], [3.92, 6.9, 8.81], [1.96, 11.31, 9.87], [3.92, 10.14, 10.5], [1.96, 8.27, 10.71], [1.96, 13.4, 11.09], [0.0, 12.28, 11.73], [3.92, 9.62, 12.82], [1.96, 8.49, 13.49], [1.96, 13.6, 13.75], [3.92, 11.74, 14.01], [1.96, 10.62, 14.68], [1.96, 7.96, 15.79], [1.96, 13.79, 16.46], [0.0, 11.94, 16.72], [1.96, 10.09, 16.98], [0.0, 8.96, 17.65], [1.96, 13.26, 18.76], [0.0, 12.13, 19.42], [1.96, 10.28, 19.68], [3.92, 8.43, 19.95], [1.96, 7.3, 20.61], [0.13, 11.56, 21.72], [2.09, 10.46, 22.44], [0.1, 8.68, 22.84], [0.19, 13.68, 22.91], [2.15, 12.56, 23.53], [2.15, 10.14, 24.86], [0.14, 8.87, 25.42], [2.0, 7.23, 25.29], [2.33, 12.26, 25.85], [0.43, 10.85, 27.02], [1.32, 2.99, 38.88], [3.28, 4.38, 39.06], [3.28, 2.99, 36.89], [1.32, 4.38, 36.93], [1.32, 2.99, 34.89], [3.28, 4.38, 34.88], [3.28, 3.01, 32.85], [1.32, 4.4, 32.85], [1.33, 3.02, 30.83], [3.29, 4.39, 30.82], [3.3, 2.98, 28.9], [1.36, 4.33, 28.35], [1.32, 5.78, 38.88], [3.28, 7.17, 39.06], [3.28, 5.78, 36.89], [1.32, 7.17, 36.93], [1.32, 5.78, 34.89], [3.28, 7.17, 34.88], [3.28, 5.79, 32.84], [1.32, 7.17, 32.83], [1.33, 5.78, 30.77], [3.28, 7.17, 30.81], [3.31, 5.75, 28.88], [1.31, 7.16, 28.62], [1.32, 8.56, 38.88], [3.28, 9.96, 39.06], [3.28, 8.56, 36.89], [1.32, 9.95, 36.93], [1.32, 8.56, 34.89], [3.28, 9.95, 34.88], [3.28, 8.56, 32.82], [1.32, 9.94, 32.83], [1.31, 8.56, 30.77], [3.28, 9.95, 30.76], [3.25, 8.52, 28.82], [1.27, 9.98, 28.45], [1.32, 11.35, 38.88], [3.28, 12.74, 39.06], [3.28, 11.35, 36.89], [1.32, 12.74, 36.93], [1.32, 11.35, 34.89], [3.28, 12.74, 34.88], [3.27, 11.33, 32.83], [1.32, 12.71, 32.84], [1.33, 11.3, 30.74], [3.28, 12.73, 30.81], [3.25, 11.38, 28.79], [1.3, 12.82, 28.88], [1.32, 0.21, 38.88], [3.28, 1.6, 39.06], [3.28, 0.21, 36.89], [1.32, 1.6, 36.93], [1.32, 0.21, 34.89], [3.28, 1.6, 34.88], [3.28, 0.19, 32.86], [1.32, 1.61, 32.87], [1.31, 0.22, 30.91], [3.28, 1.6, 30.84], [3.27, 0.23, 28.83], [1.32, 1.59, 28.81]], "relaxed_positions_A": [[1.96, 5.97, 7.02], [3.92, 4.84, 7.6], [1.97, 2.83, 8.03], [3.92, 1.05, 8.16], [1.96, 13.87, 8.81], [0.0, 4.35, 9.87], [1.96, 3.18, 10.5], [3.92, 1.31, 10.71], [0.0, 6.43, 11.09], [1.96, 5.31, 11.73], [1.96, 2.65, 12.82], [0.0, 1.53, 13.49], [0.0, 6.63, 13.75], [1.96, 4.78, 14.01], [0.0, 3.65, 14.68], [3.92, 0.99, 15.79], [0.0, 6.83, 16.46], [1.96, 4.98, 16.72], [3.92, 3.12, 16.98], [1.96, 1.99, 17.65], [3.92, 6.3, 18.76], [1.96, 5.17, 19.42], [0.0, 3.32, 19.68], [1.96, 1.46, 19.95], [0.0, 0.34, 20.61], [1.87, 4.57, 21.71], [3.82, 3.45, 22.45], [1.78, 1.69, 22.81], [1.87, 6.72, 22.92], [3.84, 5.54, 23.59], [3.59, 2.95, 24.84], [1.59, 1.93, 25.53], [0.33, 13.72, 25.4], [3.46, 5.24, 25.89], [1.52, 4.15, 26.61], [3.92, 12.93, 7.02], [1.96, 11.8, 7.6], [0.0, 9.79, 8.03], [1.96, 8.01, 8.16], [3.92, 6.9, 8.81], [1.96, 11.31, 9.87], [3.92, 10.14, 10.5], [1.96, 8.27, 10.71], [1.96, 13.4, 11.09], [0.0, 12.28, 11.73], [3.92, 9.62, 12.82], [1.96, 8.49, 13.49], [1.96, 13.6, 13.75], [3.92, 11.74, 14.01], [1.96, 10.62, 14.68], [1.96, 7.96, 15.79], [1.96, 13.79, 16.46], [0.0, 11.94, 16.72], [1.96, 10.09, 16.98], [0.0, 8.96, 17.65], [1.96, 13.26, 18.76], [0.0, 12.13, 19.42], [1.96, 10.28, 19.68], [3.92, 8.43, 19.95], [1.96, 7.3, 20.61], [0.12, 11.52, 21.71], [2.08, 10.42, 22.45], [0.1, 8.62, 22.82], [0.17, 13.66, 22.93], [2.14, 12.52, 23.55], [2.17, 10.05, 24.84], [0.17, 8.83, 25.47], [1.91, 7.11, 25.33], [2.32, 12.18, 25.88], [0.46, 10.81, 26.98], [1.3, 3.06, 39.03], [3.26, 4.46, 39.2], [3.26, 3.06, 37.03], [1.3, 4.46, 37.08], [1.3, 3.06, 35.03], [3.26, 4.46, 35.02], [3.27, 3.09, 32.96], [1.3, 4.48, 32.97], [1.32, 3.11, 30.92], [3.28, 4.47, 30.93], [3.31, 3.06, 29.04], [1.37, 4.39, 28.44], [1.3, 5.85, 39.03], [3.26, 7.24, 39.2], [3.26, 5.85, 37.03], [1.3, 7.24, 37.08], [1.3, 5.85, 35.03], [3.26, 7.24, 35.02], [3.26, 5.87, 32.96], [1.3, 7.25, 32.95], [1.32, 5.85, 30.86], [3.27, 7.24, 30.92], [3.31, 5.81, 28.98], [1.31, 7.21, 28.7], [1.3, 8.63, 39.03], [3.26, 10.03, 39.2], [3.26, 8.63, 37.03], [1.3, 10.03, 37.08], [1.3, 8.63, 35.03], [3.26, 10.03, 35.02], [3.26, 8.64, 32.93], [1.29, 10.02, 32.93], [1.3, 8.61, 30.84], [3.26, 10.01, 30.85], [3.24, 8.56, 28.94], [1.25, 10.05, 28.51], [1.3, 11.42, 39.03], [3.26, 12.81, 39.2], [3.26, 11.42, 37.03], [1.3, 12.81, 37.08], [1.3, 11.42, 35.03], [3.26, 12.81, 35.02], [3.25, 11.39, 32.95], [1.3, 12.78, 32.96], [1.29, 11.36, 30.81], [3.26, 12.8, 30.91], [3.24, 11.46, 28.9], [1.3, 12.9, 28.95], [1.3, 0.28, 39.03], [3.26, 1.67, 39.2], [3.26, 0.28, 37.03], [1.3, 1.67, 37.08], [1.3, 0.28, 35.03], [3.26, 1.67, 35.02], [3.27, 0.26, 32.96], [1.31, 1.68, 32.99], [1.3, 0.3, 30.99], [3.27, 1.68, 30.97], [3.27, 0.34, 28.95], [1.32, 1.68, 28.92]], "largest_force_eV_per_A": 0.06}, "run_times": ["structure search with the learned potential PET-MAD and D3 (130 atoms): 244 s on 16 vCPUs (AMD EPYC).", "r²SCAN+rVV10 potentials and edges of a bulk crystal in our DFT code (5 atoms): 6 s on 16 vCPUs (AMD EPYC).", "HSE06 band edges of a bulk crystal in our DFT code (5 atoms): 7 s on 16 vCPUs (AMD EPYC).", "r²SCAN+rVV10 relaxation of a slab in our DFT code, 3 runs (60 to 130 atoms): 49 to 706 s each on 16 vCPUs (Intel Xeon).", "r²SCAN+rVV10 single point of a slab in our DFT code, 3 runs (60 to 130 atoms): 33 to 182 s each on 16 vCPUs (Intel Xeon)."]}